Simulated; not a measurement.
{"formula": "AgRhF5", "space_group": "C2/c", "property": "phonon spectrum", "method": {"name": "harmonic phonons by finite displacements in r²SCAN", "program": "Our DFT code for the forces and phonopy 4.13 for the interpolation, with our own scripts for the force constants and sums", "known_error": "In our tests of r²SCAN, 11 of 136 crystals with a measured structure had an imaginary mode, and in 7 crystals whose lowest mode was at 20i to 73i cm⁻¹, VASP's lay within 9 cm⁻¹ of it."}, "notes": ["The force constants are from frozen waves at 6 distinct wavevectors, on a superlattice that is at least 10 Å across. The softest waves were calculated again with more k-points.", "The electrons are smeared by 0.15 eV, which weakens any anomaly that comes from the Fermi surface.", "The zone's boundary is listed only where a wave doubles the cell.", "The k-points can move a metal's low modes far: in our tests a denser mesh raised one by half in one metal, and made a large imaginary one real in another.", "The spectrum is that of this magnetic state, and weak moments that the real metal lacks could hide an instability.", "The dispersion's lines are in the reciprocal axes of the conventional cell, and run from Γ up to the wave that doubles the primitive cell. A point with * is interpolated, which is least sure for the lowest branches, and can make a real mode imaginary. A mode with * that lies below the lowest calculated one may be the interpolation's own error.", "A negative frequency is an imaginary one.", "Wavevectors q are in the reciprocal axes of the conventional cell.", "The remaining notes are on the crystal's structure and ground state.", "Without a U, r²SCAN can turn an insulating oxide or halide with moments into a metal.", "r²SCAN can give a metal moments that are too large, or that the real one lacks, and can choose the wrong order."], "caution": "Some of these results are doubtful; see the notes after them.", "structure": {"cell": {"a": 7.669, "b": 7.733, "c": 7.383, "beta": 116.87}, "sites": [["Ag", "4a", 0, 0, 0], ["Rh", "4b", 0, 0.5, 0], ["F", "4e", 0, 0.4062, 0.25], ["F", "8f", 0.061, 0.2696, 0.9554], ["F", "8f", 0.2237, 0.049, 0.3565]], "relaxed_in": "r²SCAN", "starting_structure": "a guess, made by putting other elements into another crystal's structure, and relaxing or resizing it with learned potentials"}, "values": {"has_imaginary_modes": true, "most_imaginary_frequency_cm-1": -18, "most_imaginary_at": "q = (1/2, 1/2, 0)", "highest_frequency_cm-1": 613, "optical_frequencies_at_gamma_cm-1": [51, 55, 59, 74, 75, 79, 106, 117, 128, 146, 147, 153, 158, 182, 182, 194, 214, 220, 233, 238, 239, 250, 250, 279, 287, 313, 318, 342, 431, 448, 464, 512, 513, 530, 543, 548, 570, 585, 598], "frequencies_at_zone_boundary_cm-1": {"q = (1/2, 1/2, 0)": [-18, 22, 48, 57, 65, 78, 82, 87, 94, 105, 107, 117, 119, 128, 183, 187, 192, 194, 214, 221, 229, 233, 235, 242, 251, 253, 270, 275, 299, 319, 323, 444, 479, 488, 515, 538, 539, 542, 549, 552, 570, 571], "q = (0, 0, 1/2)": [23, 23, 35, 35, 60, 60, 93, 93, 111, 111, 127, 127, 141, 141, 148, 148, 167, 167, 209, 209, 222, 222, 242, 242, 247, 247, 277, 277, 324, 324, 386, 386, 454, 454, 512, 512, 534, 534, 565, 565, 591, 591], "q = (1, 0, 0)": [26, 45, 48, 57, 58, 68, 69, 74, 90, 96, 110, 140, 140, 150, 153, 160, 184, 187, 192, 205, 221, 233, 234, 234, 239, 244, 284, 294, 318, 327, 342, 425, 448, 464, 507, 518, 534, 543, 550, 570, 594, 613], "q = (1/2, 1/2, 1/2)": [27, 49, 54, 66, 70, 72, 80, 92, 103, 103, 114, 120, 137, 138, 157, 161, 188, 188, 212, 219, 228, 232, 235, 237, 255, 255, 270, 279, 305, 310, 385, 388, 471, 477, 532, 538, 540, 545, 555, 564, 568, 568], "q = (1, 0, 1/2)": [41, 41, 50, 50, 59, 59, 72, 72, 104, 104, 135, 135, 150, 150, 165, 165, 168, 168, 204, 204, 220, 220, 231, 231, 240, 240, 282, 282, 331, 331, 389, 389, 452, 452, 512, 512, 537, 537, 565, 565, 603, 603]}, "dispersion_cm-1": {"(ζ, 0, 0)": {"ζ = 0": [0, 0, 0, 51, 55, 59, 74, 75, 79, 106, 117, 128, 146, 147, 153, 158, 182, 182, 194, 214, 220, 233, 238, 239, 250, 250, 279, 287, 313, 318, 342, 431, 448, 464, 512, 513, 530, 543, 548, 570, 585, 598], "ζ = 5/12*": [-24, -6, 25, 53, 62, 73, 73, 79, 93, 98, 121, 127, 145, 151, 166, 177, 183, 188, 203, 211, 228, 232, 235, 237, 248, 250, 268, 286, 316, 318, 342, 445, 466, 467, 510, 511, 522, 538, 542, 571, 591, 603], "ζ = 1/2*": [-22, -7, 29, 55, 60, 68, 73, 87, 95, 106, 116, 122, 145, 153, 163, 179, 182, 189, 204, 213, 227, 232, 235, 237, 245, 250, 268, 286, 317, 319, 342, 445, 467, 467, 510, 515, 516, 539, 542, 571, 592, 605], "ζ = 1": [26, 45, 48, 57, 58, 68, 69, 74, 90, 96, 110, 140, 140, 150, 153, 160, 184, 187, 192, 205, 221, 233, 234, 234, 239, 244, 284, 294, 318, 327, 342, 425, 448, 464, 507, 518, 534, 543, 550, 570, 594, 613]}, "(0, ζ, 0)": {"ζ = 0": [0, 0, 0, 51, 55, 59, 74, 75, 79, 106, 117, 128, 146, 147, 153, 158, 182, 182, 194, 214, 220, 233, 238, 239, 250, 250, 279, 287, 313, 318, 342, 431, 448, 464, 512, 513, 530, 543, 548, 570, 585, 598], "ζ = 5/12*": [-27, 31, 54, 58, 64, 64, 73, 80, 90, 94, 105, 119, 126, 139, 145, 182, 188, 189, 205, 218, 226, 229, 233, 244, 258, 264, 270, 275, 301, 319, 325, 443, 445, 480, 528, 542, 542, 543, 552, 554, 571, 571], "ζ = 1/2*": [-27, 34, 54, 58, 62, 65, 78, 86, 89, 93, 101, 122, 123, 140, 144, 183, 186, 189, 206, 217, 228, 230, 233, 243, 257, 257, 274, 276, 303, 320, 323, 443, 445, 481, 530, 540, 543, 545, 552, 555, 571, 571], "ζ = 1": [26, 45, 48, 57, 58, 68, 69, 74, 90, 96, 110, 140, 140, 150, 153, 160, 184, 187, 192, 205, 221, 233, 234, 234, 239, 244, 284, 294, 318, 327, 342, 425, 448, 464, 507, 518, 534, 543, 550, 570, 594, 613]}, "(0, 0, ζ)": {"ζ = 0": [0, 0, 0, 51, 55, 59, 74, 75, 79, 106, 117, 128, 146, 147, 153, 158, 182, 182, 194, 214, 220, 233, 238, 239, 250, 250, 279, 287, 313, 318, 342, 431, 448, 464, 512, 513, 530, 543, 548, 570, 585, 598], "ζ = 1/4*": [9, 18, 37, 45, 59, 60, 71, 82, 102, 114, 114, 125, 138, 149, 152, 154, 173, 181, 197, 210, 223, 228, 239, 240, 249, 249, 276, 284, 315, 336, 341, 424, 445, 461, 512, 513, 530, 543, 552, 571, 587, 596], "ζ = 1/2": [23, 23, 35, 35, 60, 60, 93, 93, 111, 111, 127, 127, 141, 141, 148, 148, 167, 167, 209, 209, 222, 222, 242, 242, 247, 247, 277, 277, 324, 324, 386, 386, 454, 454, 512, 512, 534, 534, 565, 565, 591, 591]}}, "density_of_states": {"bin_width_cm-1": 40, "percent_of_modes": [4, 12, 10, 8, 9, 13, 9, 4, 4, 1, 2, 5, 3, 9, 7, 0], "percent_imaginary": 0.3}, "mean_frequency_cm-1": null, "zero_point_energy_meV_per_atom": null, "vibrational_entropy_J_per_K_mol_atoms": null, "isochoric_heat_capacity_J_per_K_mol_atoms": null}, "ground_state": {"method": "r²SCAN", "program": "our DFT code", "energy_above_hull_meV_per_atom": 7, "magnetic_order": "ferromagnetic", "kind_of_order_is_decided_in_this_method": false}, "notes_on_the_results": {"notes": ["There are imaginary modes at 1 of the 6 wavevectors that were calculated. The lowest calculated mode is 18i cm⁻¹ at q = (1/2, 1/2, 0). It has 52% of its kinetic energy on F and 48% on Ag. F moves furthest. So in r²SCAN the crystal would distort at 0 K, but that functional can invent such a mode in a magnetic metal. In our test it gave a stable ferromagnet (hcp Co) a mode of about 250i cm⁻¹ in two codes, where PBEsol has a real one at 266 cm⁻¹.", "The sums over the modes don't count as values, since they need every mode to be real. With every imaginary mode, which is 0.3% of all, taken as a real one of the same size, the sums over the zone give a mean frequency of 262 cm⁻¹, a zero-point energy of 48.7 meV per atom, and at 298 K an entropy of 28.5 and a heat capacity of 21.1 J/(K·mol of atoms). The lowest gap in the spectrum runs from 488 to 507 cm⁻¹.", "It's calculated as a metal, without LO–TO splitting, so if the real crystal has a gap, the top of each band of modes may be too low.", "The forces are those of its calculated ferromagnetic order at 0 K.", "The remaining notes are on the crystal's structure and ground state.", "The magnetic order is undecided, since the lowest states are too close to rank with confidence.", "The ground state leaves out spin–orbit coupling, which is strong on Rh, and can change or remove the moments, and with them the order and any gap."]}, "run_times": {"this_property": ["Our DFT code, r²SCAN single point, 175 runs (spin-polarised): from 26 s (14 atoms, 256 k-points) to 5.7 min (28 atoms, 320 k-points) on 16 vCPUs, summing to 6.0 h.", "phonopy, phonon spectrum and thermal properties from given force constants (14 atoms): 2 s on 4 vCPUs (AMD EPYC).", "phonopy, phonon density of states from given force constants (14 atoms): 2 s on 4 vCPUs (AMD EPYC).", "phonopy, phonon dispersion from given force constants (14 atoms): 1 s on 4 vCPUs (AMD EPYC).", "Together these used 96 vCPU-hours."]}}